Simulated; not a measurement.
{"material": "amorphous Si₉₃Mg₇ oxide", "family": "silicate, aluminate and oxynitride glasses", "design": {"Al": 0, "Mg": 7, "Sr": 0, "La": 0, "Y": 0, "Sc": 0, "Ta": 0, "Ti": 0, "nitrogen": 0}, "nominal_atomic_percent": {"Si": 31.74, "Mg": 2.39, "O": 65.87}, "method": "One small cell of this glass, which a learned potential quenched from the melt. r²SCAN in the DFT code relaxed the atoms without spin, in a cell whose volume the potential had set, and HSE06 was run on the result. A gap lies between a cell's highest filled and lowest empty levels at Γ, so tail and defect states count. The formation energy is from the elements' crystals and O₂ and N₂ molecules, with no correction. The quench is many orders of magnitude faster than any real melt's, and the glass has no hydrogen or pores, so a deposited film may be denser or lighter. This composition may crystallise or unmix when it is really melted.", "check_against_measurements": "None of these values has been checked against measurements.", "atoms_in_the_cell": {"Mg": 2, "O": 52, "Si": 25}, "shows_crystalline_order": false, "formation_energy_ev_per_atom": -2.892, "r2scan_gap_ev": 4.742, "hse06_gap_ev": 5.83, "relaxation": {"converged": true, "steps": 5, "energy_change_ev": -0.083, "largest_force_left_ev_per_angstrom": 0.054}, "structure_from_the_learned_potential": {"cubic_cell_side_angstrom": 10.595, "positions_angstrom": {"Mg": [[7.855, 6.867, 8.201], [4.498, 1.056, 2.726]], "O": [[10.044, 1.292, 6.099], [1.743, 4.551, 2.884], [4.11, 1.512, 0.224], [3.767, 4.015, 1.404], [9.695, 4.768, 2.623], [7.935, 6.4, 3.625], [7.808, 6.563, 6.335], [7.461, 5.326, 1.262], [4.228, 3.777, 9.331], [6.289, 2.705, 8.078], [7.205, 2.277, 5.653], [0.633, 6.912, 0.249], [8.463, 3.392, 10.409], [7.338, 3.84, 3.481], [8.863, 1.75, 3.773], [0.12, 3.46, 4.653], [0.689, 0.89, 3.856], [3.343, 7.511, 7.857], [6.787, 8.402, 4.637], [9.43, 8.169, 4.956], [4.034, 4.491, 4.203], [6.567, 5.014, 9.215], [6.166, 0.323, 9.695], [2.824, 0.518, 5.287], [4.454, 9.157, 5.477], [0.479, 6.239, 4.342], [2.604, 8.316, 1.21], [6.22, 1.398, 3.341], [6.053, 3.226, 0.47], [1.672, 8.764, 9.315], [7.358, 8.714, 8.591], [1.273, 8.932, 4.365], [10.486, 1.69, 0.059], [9.765, 2.663, 8.325], [0.334, 9.677, 0.564], [9.325, 6.166, 9.149], [0.315, 4.303, 10.188], [8.576, 10.463, 10.272], [10.393, 0.138, 8.548], [5.284, 0.723, 6.665], [3.14, 2.248, 3.166], [4.852, 9.971, 1.401], [2.711, 5.564, 6.221], [2.955, 10.216, 2.939], [4.52, 8.045, 3.12], [4.966, 6.624, 5.264], [3.097, 10.144, 7.539], [4.108, 9.438, 9.701], [1.362, 5.88, 8.504], [5.006, 4.601, 6.869], [1.01, 7.571, 6.522], [7.904, 0.718, 7.733]], "Si": [[0.358, 4.758, 3.654], [10.24, 1.889, 4.578], [4.188, 5.274, 5.611], [3.077, 8.936, 8.581], [0.387, 7.716, 5.027], [7.177, 4.308, 0.032], [8.005, 7.331, 4.971], [3.18, 3.801, 2.954], [4.456, 3.15, 0.236], [6.582, 1.616, 6.953], [0.193, 5.857, 9.643], [9.947, 3.058, 9.923], [1.283, 8.379, 0.24], [5.476, 4.09, 8.314], [7.484, 10.171, 9.122], [5.222, 8.054, 4.612], [3.706, 9.01, 2.139], [4.806, 0.048, 10.487], [1.863, 10.442, 4.15], [3.954, 10.467, 6.23], [8.1, 5.07, 2.76], [7.338, 2.287, 3.994], [2.083, 6.609, 7.282], [10.17, 0.158, 10.206], [9.612, 1.23, 7.624]]}}, "structure_relaxed_by_dft": {"cubic_cell_side_angstrom": 10.595, "positions_angstrom": {"Mg": [[7.91, 6.904, 8.175], [4.481, 1.068, 2.762]], "O": [[10.023, 1.299, 6.091], [1.756, 4.562, 2.887], [4.138, 1.528, 0.252], [3.786, 4.007, 1.428], [9.708, 4.743, 2.62], [7.955, 6.382, 3.632], [7.799, 6.57, 6.328], [7.501, 5.331, 1.25], [4.232, 3.783, 9.341], [6.274, 2.71, 8.062], [7.217, 2.295, 5.637], [0.622, 6.91, 0.243], [8.471, 3.378, 10.402], [7.33, 3.832, 3.452], [8.864, 1.755, 3.75], [0.136, 3.454, 4.645], [0.679, 0.879, 3.865], [3.356, 7.515, 7.836], [6.788, 8.395, 4.607], [9.417, 8.165, 4.972], [4.039, 4.461, 4.226], [6.576, 5.009, 9.215], [6.174, 0.331, 9.722], [2.803, 0.522, 5.314], [4.456, 9.163, 5.46], [0.46, 6.23, 4.355], [2.582, 8.33, 1.204], [6.211, 1.39, 3.353], [6.068, 3.248, 0.491], [1.691, 8.743, 9.3], [7.346, 8.731, 8.569], [1.264, 8.929, 4.394], [10.493, 1.681, 0.043], [9.765, 2.666, 8.319], [0.318, 9.667, 0.526], [9.331, 6.147, 9.145], [0.335, 4.288, 10.184], [8.566, 10.466, 10.276], [10.354, 0.127, 8.529], [5.284, 0.74, 6.63], [3.119, 2.246, 3.186], [4.823, 9.995, 1.425], [2.703, 5.566, 6.224], [2.944, 10.211, 2.966], [4.509, 8.041, 3.11], [4.96, 6.625, 5.261], [3.127, 10.147, 7.555], [4.126, 9.433, 9.724], [1.37, 5.886, 8.514], [5.007, 4.618, 6.881], [0.993, 7.555, 6.532], [7.884, 0.726, 7.733]], "Si": [[0.365, 4.76, 3.653], [10.235, 1.9, 4.569], [4.178, 5.274, 5.614], [3.107, 8.927, 8.582], [0.365, 7.706, 5.04], [7.199, 4.311, 0.034], [7.996, 7.321, 4.966], [3.177, 3.79, 2.971], [4.478, 3.169, 0.246], [6.59, 1.634, 6.928], [0.189, 5.84, 9.644], [9.956, 3.05, 9.913], [1.272, 8.371, 0.219], [5.48, 4.097, 8.325], [7.476, 10.169, 9.125], [5.224, 8.046, 4.594], [3.682, 9.012, 2.147], [4.813, 0.06, 10.51], [1.852, 10.435, 4.178], [3.963, 10.47, 6.227], [8.116, 5.063, 2.753], [7.337, 2.287, 3.969], [2.078, 6.612, 7.286], [10.152, 0.158, 10.188], [9.599, 1.235, 7.612]]}}, "run_times": ["a learned potential's quench at 7 K/ps in LAMMPS, 4 melts to a run, 4 runs (399 to 401 atoms): 3,628 to 5,096 s each on 4 vCPUs (AMD EPYC).", "a learned potential's quench of 6 small cells in LAMMPS (79 atoms): 237 s on 4 vCPUs (AMD EPYC).", "r²SCAN relaxation, 6 runs (79 atoms): 30 to 71 s each on 16 vCPUs (AMD EPYC, Intel Xeon).", "r²SCAN single point, 6 runs (79 atoms): 7 to 15 s each on 16 vCPUs (Intel Xeon).", "HSE06 single point, 6 runs (79 atoms): 19 to 40 s each on 16 vCPUs (Intel Xeon)."]}